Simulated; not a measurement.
{"material": "Fm-3m TbN(100) on F-43m GaSb(110)", "family": "junctions of semiconductors and insulators", "design": {"substrate": "GaSb", "film": "TbN", "fit": 1}, "method": "One abrupt interface between two stoichiometric slabs in vacuum, at 0 K, with the film strained to the substrate. Indices are on the axes of each space group's standard setting. Each crystal was relaxed beforehand in r²SCAN+rVV10 in VASP. The learned potential PET-MAD ranked its faces and endings, and with D3 chose the arrangement, and but for magnetic metals and some other magnets set the film's thinning and inner displacements and each slab's far face, which DFT holds as they are. r²SCAN+rVV10 in our DFT code (PAW, 480 eV, dipole correction) relaxed up to 6 Å on each side of the interface, and the same atoms of each slab alone, for up to three pairs of endings. The values are those of the pair with the highest work of separation less the cost of its two cuts, which is the potential's less what the bare slabs gain in DFT. Band edges are those of the unstrained bulk crystals in HSE06, plus any spin–orbit shift from r²SCAN in VASP, lined up by the atoms' potentials in each slab's middle, and followed to the interface along any field there.", "check_against_measurements": {"summary": "The valence offsets were compared with published measurements on 103 pairs, whatever face was measured, and the conduction offsets on 40, many of them derived from measured gaps. They were 0.91 and 0.93 eV off (root mean square). Half of the valence offsets were within 0.38 eV, but 19 missed by over 1 eV, and the worst by 3.9 eV. Sorted afterwards, those with a face that is said to be made neutral by a partly filled plane, or with a warning of a field, did no better than predicting no change, and those with a gap of over 6 eV were about 1.2 eV off. The work and the dipole are unchecked. About a fifth of the library was added after this comparison: most of its magnets, ordered alloys and semimetals, every crystal of over 24 atoms, and those with Pr, Nd or a noble gas.", "properties": {"valence offset": {"bar": "missed, with a mean error in a change of 0.92 eV, against a bar of 0.35 and 1.76 for predicting no change", "least_change_taken_as_resolved": "0.95 eV"}, "conduction offset": {"bar": "missed, with a mean error in a change of 0.70 eV, against a bar of 0.35 and 1.42 for predicting no change", "least_change_taken_as_resolved": "0.95 eV"}}}, "known_limit": "Where our DFT code holds a lanthanide's 4f shell in the core, it uses pslibrary's PAW files with an added f projector. That projector was set by agreement with VASP, so a repeat in VASP isn't wholly independent. Our DFT code often warns that a k-mesh, which is shifted off Γ, lacks the crystal's symmetry. For 107 bulk crystals with that warning, the HSE06 gaps were within 0.1 eV of VASP's. Its effect on the slabs is untested.", "warnings": ["The 4f electrons of Tb are held in the core, as for a trivalent atom, by pslibrary's PAW files with an added f projector that was set by agreement with VASP.", "Nothing tests how far the two crystals would react in time, or whether this interface could be grown. Other faces, endings or oxygen contents can give very different values."], "caution": "Some of these results are doubtful; see the notes after them.", "substrate": {"formula": "GaSb", "space_group": "F-43m", "lattice_lengths_A": [6.11, 6.11, 6.11], "face": "(110)", "cells_in_the_ending": 1, "outer_planes_before_relaxing": "GaSb, GaSb at 2.2 Å", "on_the_relaxed_bare_face": "each element's outermost atom lies at a depth of 0.0 Å for Sb and 0.8 Å for Ga", "hse06_gap_eV": 0.61, "r2scan_rvv10_gap_without_spin_orbit_coupling_eV": 0.49, "spin_orbit_coupling_included": true, "bare_ionisation_energy_eV": 4.55, "bare_electron_affinity_eV": 3.94}, "film": {"formula": "TbN", "space_group": "Fm-3m", "lattice_lengths_A": [4.916, 4.916, 4.916], "face": "(100)", "cells_in_the_ending": 1, "outer_planes_before_relaxing": "TbN, TbN at 2.5 Å", "on_the_relaxed_bare_face": "each element's outermost atom lies at a depth of 0.0 Å for Tb and 0.1 Å for N", "note": "The lattice lengths are the unstrained crystal's, and the bare levels the strained film's.", "hse06_gap_eV": 0.73, "r2scan_rvv10_gap_without_spin_orbit_coupling_eV": 0.28, "spin_orbit_coupling_included": true, "bare_ionisation_energy_eV": 3.61, "bare_electron_affinity_eV": 2.88}, "fit": "9 cells of TbN(100) on 4 of GaSb(110), with [01-2] along [1-1-1], in 105.6 Å² and 250 atoms; the film is strained by +1.5% and −4.3% in the plane and +0.7% along its normal", "values": {"valence_offset_eV": -0.82, "conduction_offset_eV": -0.71, "work_of_separation_J_per_m2": 0.58, "shortest_distance_across_A": 1.99, "interface_dipole_eV": -1.76, "alignment": "a broken gap (type III), with the lower conduction edge in TbN and the higher valence edge in GaSb"}, "standard_errors": {"valence_offset_eV": 0.2, "conduction_offset_eV": 0.2, "interface_dipole_eV": 0.2}, "definitions": {"valence_offset_eV": "The film's valence edge less the substrate's.", "conduction_offset_eV": "The film's conduction edge less the substrate's.", "work_of_separation_J_per_m2": "The energy to part the interface into two relaxed slabs, with the film still strained.", "shortest_distance_across_A": "The shortest distance between an atom of the substrate and one of the film.", "interface_dipole_eV": "How far joining raises the film's levels against the substrate's, from where a common vacuum level puts them.", "standard_errors": "Rough allowances for tied endings, a field in a slab, charge in r²SCAN's bands or a semimetal's gap on the k-mesh. They aren't statistical, and leave out the method's own error."}, "search": ["the learned potential PET-MAD, with D3's dispersion, relaxed 32 placings, and has a work of separation of 0.68 J/m² for this one", "GaSb ends, before relaxing and in one cell of its face, in GaSb, GaSb at 2.2 Å", "TbN ends, before relaxing and in one cell of its face, in TbN, TbN at 2.5 Å", "the potential has no spin, and was given Y in place of Tb"], "other_endings": [], "bonding": "shortest distance across 1.99 Å (N–Ga, the film's atom first); contacts within 1.17 times their covalent radii and 0.7 Å of both atoms' shortest: N–Ga 1.9 per nm² at 1.99–2.00 Å, Tb–Sb 7.6 per nm² at 3.18–3.64 Å, Tb–Ga 0.9 per nm² at 3.69 Å", "structure": {"cell_A": [[8.64, 6.11, 0.0], [-8.64, 6.11, 0.0], [0.0, 0.0, 57.6]], "symbols": "Ga Sb Ga Sb Ga Sb Ga Sb Ga Sb Ga Sb Ga Sb Ga Sb Ga Sb Ga Sb Ga Sb Ga Sb Ga Sb Ga Sb Ga Sb Ga Sb Ga Sb Ga Sb Ga Sb Ga Sb Ga Sb Ga Sb Ga Sb Ga Sb Ga Sb Ga Sb Ga Sb Ga Sb Ga Sb Ga Sb Ga Sb Ga Sb Ga Sb Ga Sb Ga Sb Ga Sb Ga Sb Ga Sb Ga Sb Ga Sb Ga Sb Ga Sb Ga Sb Ga Sb Tb N Tb N Tb N Tb N Tb N Tb N Tb N Tb N Tb N Tb N Tb N Tb N Tb N Tb N Tb N Tb N Tb N Tb N Tb N Tb N Tb N Tb N Tb N Tb N Tb N Tb N Tb N Tb N Tb N Tb N Tb N Tb N Tb N Tb N Tb N Tb N Tb N Tb N Tb N Tb N Tb N Tb N Tb N Tb N Tb N Tb N Tb N Tb N Tb N Tb N Tb N Tb N Tb N Tb N Tb N Tb N Tb N Tb N Tb N Tb N Tb N Tb N Tb N Tb N Tb N Tb N Tb N Tb N Tb N Tb N Tb N Tb N Tb N Tb N Tb N Tb N Tb N Tb N Tb N Tb N Tb N", "substrate_atoms": 88, "positions_from_the_learned_potential_A": [[-0.01, 6.57, 7.41], [-2.17, 7.85, 6.63], [-2.16, 9.14, 8.97], [0.0, 10.68, 9.09], [-4.32, 6.12, 11.24], [-2.16, 7.66, 11.2], [-2.16, 9.16, 13.38], [4.32, 4.58, 13.38], [-4.32, 6.11, 15.54], [-2.16, 7.64, 15.54], [-2.16, 9.16, 17.7], [4.32, 4.58, 17.7], [-4.32, 6.11, 19.86], [-2.16, 7.64, 19.86], [-2.16, 9.16, 22.02], [4.32, 4.58, 22.02], [-4.29, 6.03, 24.29], [-2.15, 7.62, 24.16], [-2.07, 9.21, 26.25], [4.29, 4.45, 26.25], [-4.22, 6.43, 29.03], [-1.98, 7.89, 28.53], [-4.33, 6.57, 7.41], [2.15, 1.74, 6.63], [2.16, 3.03, 8.97], [4.32, 4.57, 9.09], [0.0, 0.01, 11.24], [2.16, 1.55, 11.2], [2.16, 3.05, 13.38], [-0.0, 4.58, 13.38], [0.0, 0.0, 15.54], [2.16, 1.53, 15.54], [2.16, 3.05, 17.7], [-0.0, 4.58, 17.7], [0.0, 0.0, 19.86], [-6.48, 7.64, 19.86], [2.16, 3.05, 22.02], [-0.0, 4.58, 22.02], [-0.02, 12.2, 24.24], [-6.46, 7.54, 24.1], [2.2, 2.8, 26.3], [0.02, 4.34, 26.15], [8.51, 6.05, 28.94], [2.04, 1.8, 28.71], [4.31, 6.57, 7.41], [2.15, 7.85, 6.63], [2.16, 9.14, 8.97], [-4.32, 4.57, 9.09], [0.0, 6.12, 11.24], [2.16, 7.66, 11.2], [2.16, 9.16, 13.38], [-0.0, 10.69, 13.38], [0.0, 6.11, 15.54], [2.16, 7.64, 15.54], [2.16, 9.16, 17.7], [-0.0, 10.69, 17.7], [0.0, 6.11, 19.86], [2.16, 7.64, 19.86], [2.16, 9.16, 22.02], [-0.0, 10.69, 22.02], [0.03, 6.12, 24.17], [2.16, 7.71, 24.21], [2.22, 9.31, 26.35], [0.01, 10.8, 26.53], [-0.07, 6.3, 27.77], [2.02, 7.67, 28.43], [-0.01, 0.46, 7.41], [-2.17, 1.74, 6.63], [-2.16, 3.03, 8.97], [0.0, 4.57, 9.09], [4.32, 6.12, 11.24], [-2.16, 1.55, 11.2], [-2.16, 3.05, 13.38], [-4.32, 4.58, 13.38], [4.32, 6.11, 15.54], [-2.16, 1.53, 15.54], [-2.16, 3.05, 17.7], [-4.32, 4.58, 17.7], [4.32, 6.11, 19.86], [6.48, 7.64, 19.86], [-2.16, 3.05, 22.02], [-4.32, 4.58, 22.02], [4.27, 6.11, 24.16], [6.44, 7.61, 24.14], [-2.26, 3.01, 26.28], [-4.28, 4.73, 26.65], [4.23, 6.4, 27.96], [-2.29, 1.68, 28.55], [5.98, 5.12, 50.97], [3.58, 4.78, 50.93], [3.58, 4.78, 48.58], [5.97, 5.12, 48.59], [1.18, 4.44, 46.12], [3.58, 4.78, 46.12], [3.58, 4.78, 43.65], [-4.58, 8.51, 43.65], [5.98, 5.12, 41.17], [3.58, 4.78, 41.17], [3.58, 4.78, 38.7], [3.1, 7.16, 38.7], [5.98, 5.12, 36.22], [3.58, 4.78, 36.22], [3.57, 4.79, 33.77], [6.02, 5.14, 33.73], [5.95, 5.13, 31.3], [3.59, 4.78, 31.42], [-4.58, 8.51, 50.97], [1.66, 2.06, 50.93], [1.66, 2.07, 48.58], [-4.59, 8.52, 48.59], [-0.74, 1.73, 46.12], [1.66, 2.06, 46.12], [1.66, 2.06, 43.65], [-6.5, 5.8, 43.65], [-4.58, 8.51, 41.17], [1.66, 2.06, 41.17], [1.66, 2.06, 38.7], [1.18, 4.44, 38.7], [-4.58, 8.51, 36.22], [1.66, 2.06, 36.22], [1.66, 2.06, 33.79], [-4.59, 8.49, 33.73], [-4.6, 8.58, 31.34], [1.62, 2.05, 31.55], [-6.5, 5.8, 50.97], [-0.26, 11.57, 50.93], [-0.26, 11.57, 48.58], [-6.51, 5.8, 48.59], [5.98, 5.12, 46.12], [-0.26, 11.57, 46.12], [-0.26, 11.57, 43.65], [0.22, 9.19, 43.65], [-6.5, 5.8, 41.17], [-0.26, 11.57, 41.17], [-0.26, 11.57, 38.7], [-0.74, 1.73, 38.7], [-6.5, 5.8, 36.22], [-0.26, 11.57, 36.22], [-0.26, 11.56, 33.83], [-6.51, 5.8, 33.71], [-6.5, 5.78, 31.32], [-0.22, 11.58, 30.85], [3.1, 7.16, 50.97], [0.7, 6.82, 50.93], [0.7, 6.82, 48.58], [3.09, 7.16, 48.59], [-1.7, 6.48, 46.12], [0.7, 6.82, 46.12], [0.7, 6.82, 43.65], [1.18, 4.44, 43.65], [3.1, 7.16, 41.17], [0.7, 6.82, 41.17], [0.7, 6.82, 38.7], [0.22, 9.19, 38.7], [3.1, 7.16, 36.22], [0.7, 6.82, 36.22], [0.71, 6.82, 33.76], [3.08, 7.15, 33.77], [3.11, 7.15, 31.36], [0.66, 6.79, 31.47], [1.18, 4.44, 50.97], [-1.22, 4.1, 50.93], [-1.22, 4.1, 48.58], [1.17, 4.44, 48.59], [-3.62, 3.76, 46.12], [-1.22, 4.1, 46.12], [-1.22, 4.1, 43.65], [-0.74, 1.73, 43.65], [1.18, 4.44, 41.17], [-1.22, 4.1, 41.17], [-1.22, 4.1, 38.7], [-1.7, 6.48, 38.7], [1.18, 4.44, 36.22], [-1.22, 4.1, 36.22], [-1.23, 4.11, 33.76], [1.18, 4.45, 33.75], [1.19, 4.44, 31.31], [-1.21, 4.11, 31.44], [-0.74, 1.72, 50.97], [5.5, 7.5, 50.93], [5.5, 7.5, 48.58], [-0.75, 1.73, 48.59], [3.1, 7.16, 46.12], [5.5, 7.5, 46.12], [5.5, 7.5, 43.65], [5.98, 5.12, 43.65], [-0.74, 1.73, 41.17], [5.5, 7.5, 41.17], [5.5, 7.5, 38.7], [-3.62, 3.76, 38.7], [-0.74, 1.73, 36.22], [5.5, 7.5, 36.22], [5.5, 7.49, 33.78], [-0.75, 1.7, 33.75], [-0.74, 1.8, 31.36], [5.46, 7.47, 31.52], [0.22, 9.19, 50.97], [-2.18, 8.85, 50.93], [-2.18, 8.85, 48.58], [0.21, 9.19, 48.59], [-4.58, 8.51, 46.12], [-2.18, 8.85, 46.12], [-2.18, 8.85, 43.65], [-1.7, 6.48, 43.65], [0.22, 9.19, 41.17], [-2.18, 8.85, 41.17], [-2.18, 8.85, 38.7], [5.98, 5.12, 38.7], [0.22, 9.19, 36.22], [-2.18, 8.85, 36.22], [-2.17, 8.86, 33.75], [0.21, 9.24, 33.7], [0.23, 9.12, 31.21], [-2.24, 8.93, 31.49], [-1.7, 6.48, 50.97], [-4.1, 6.14, 50.93], [-4.1, 6.14, 48.58], [-1.71, 6.48, 48.59], [-6.5, 5.8, 46.12], [-4.1, 6.14, 46.12], [-4.1, 6.14, 43.65], [-3.62, 3.76, 43.65], [-1.7, 6.48, 41.17], [-4.1, 6.14, 41.17], [-4.1, 6.14, 38.7], [-4.58, 8.51, 38.7], [-1.7, 6.48, 36.22], [-4.1, 6.14, 36.22], [-4.09, 6.13, 33.79], [-1.74, 6.47, 33.73], [-1.64, 6.44, 31.33], [-4.12, 6.09, 31.01], [-3.62, 3.76, 50.97], [2.62, 9.53, 50.93], [2.62, 9.53, 48.58], [-3.63, 3.76, 48.59], [0.22, 9.19, 46.12], [2.62, 9.53, 46.12], [2.62, 9.53, 43.65], [3.1, 7.16, 43.65], [-3.62, 3.76, 41.17], [2.62, 9.53, 41.17], [2.62, 9.53, 38.7], [-6.5, 5.8, 38.7], [-3.62, 3.76, 36.22], [2.62, 9.53, 36.22], [2.61, 9.53, 33.74], [-3.63, 3.8, 33.71], [-3.61, 3.68, 31.27], [2.62, 9.56, 31.45]], "relaxed_positions_A": [[-0.01, 6.57, 7.41], [-2.17, 7.85, 6.63], [-2.16, 9.14, 8.97], [0.0, 10.68, 9.09], [-4.32, 6.12, 11.24], [-2.16, 7.66, 11.2], [-2.16, 9.16, 13.38], [4.32, 4.58, 13.38], [-4.32, 6.11, 15.54], [-2.16, 7.64, 15.54], [-2.16, 9.16, 17.7], [4.32, 4.58, 17.7], [-4.32, 6.11, 19.86], [-2.16, 7.64, 19.86], [-2.16, 9.16, 22.02], [4.32, 4.58, 22.02], [-4.28, 6.04, 24.28], [-2.14, 7.63, 24.16], [-2.04, 9.23, 26.25], [4.3, 4.44, 26.26], [-4.24, 6.47, 29.05], [-1.94, 7.87, 28.51], [-4.33, 6.57, 7.41], [2.15, 1.74, 6.63], [2.16, 3.03, 8.97], [4.32, 4.57, 9.09], [0.0, 0.01, 11.24], [2.16, 1.55, 11.2], [2.16, 3.05, 13.38], [0.0, 4.58, 13.38], [0.0, 0.0, 15.54], [2.16, 1.53, 15.54], [2.16, 3.05, 17.7], [0.0, 4.58, 17.7], [0.0, 0.0, 19.86], [-6.48, 7.64, 19.86], [2.16, 3.05, 22.02], [0.0, 4.58, 22.02], [-0.02, 12.21, 24.24], [-6.45, 7.53, 24.07], [2.23, 2.75, 26.29], [0.05, 4.3, 26.13], [8.51, 6.09, 28.95], [2.02, 1.88, 28.76], [4.31, 6.57, 7.41], [2.15, 7.85, 6.63], [2.16, 9.14, 8.97], [-4.32, 4.57, 9.09], [0.0, 6.12, 11.24], [2.16, 7.66, 11.2], [2.16, 9.16, 13.38], [0.0, 10.69, 13.38], [0.0, 6.11, 15.54], [2.16, 7.64, 15.54], [2.16, 9.16, 17.7], [0.0, 10.69, 17.7], [0.0, 6.11, 19.86], [2.16, 7.64, 19.86], [2.16, 9.16, 22.02], [0.0, 10.69, 22.02], [0.04, 6.12, 24.17], [2.17, 7.71, 24.21], [2.24, 9.33, 26.34], [0.04, 10.82, 26.55], [-0.05, 6.3, 27.7], [2.03, 7.69, 28.4], [-0.01, 0.46, 7.41], [-2.17, 1.74, 6.63], [-2.16, 3.03, 8.97], [0.0, 4.57, 9.09], [4.32, 6.12, 11.24], [-2.16, 1.55, 11.2], [-2.16, 3.05, 13.38], [-4.32, 4.58, 13.38], [4.32, 6.11, 15.54], [-2.16, 1.53, 15.54], [-2.16, 3.05, 17.7], [-4.32, 4.58, 17.7], [4.32, 6.11, 19.86], [6.48, 7.64, 19.86], [-2.16, 3.05, 22.02], [-4.32, 4.58, 22.02], [4.28, 6.1, 24.17], [6.44, 7.61, 24.14], [-2.24, 3.02, 26.27], [-4.25, 4.75, 26.66], [4.25, 6.41, 27.94], [-2.29, 1.72, 28.55], [5.96, 5.12, 51.02], [3.56, 4.79, 50.97], [3.56, 4.79, 48.62], [5.96, 5.13, 48.64], [1.16, 4.45, 46.17], [3.56, 4.79, 46.17], [3.56, 4.79, 43.69], [-4.6, 8.52, 43.69], [5.96, 5.13, 41.22], [3.56, 4.79, 41.22], [3.56, 4.79, 38.74], [3.08, 7.16, 38.74], [5.96, 5.13, 36.27], [3.56, 4.79, 36.27], [3.55, 4.8, 33.81], [6.01, 5.14, 33.76], [5.93, 5.14, 31.34], [3.58, 4.79, 31.45], [-4.6, 8.52, 51.02], [1.64, 2.07, 50.97], [1.64, 2.07, 48.62], [-4.61, 8.52, 48.64], [-0.76, 1.73, 46.17], [1.64, 2.07, 46.17], [1.64, 2.07, 43.69], [-6.52, 5.8, 43.69], [-4.6, 8.52, 41.22], [1.64, 2.07, 41.22], [1.64, 2.07, 38.74], [1.16, 4.45, 38.74], [-4.6, 8.52, 36.27], [1.64, 2.07, 36.27], [1.65, 2.07, 33.8], [-4.6, 8.49, 33.77], [-4.61, 8.6, 31.36], [1.59, 2.04, 31.57], [-6.52, 5.8, 51.02], [-0.28, 11.57, 50.97], [-0.28, 11.58, 48.62], [-6.53, 5.81, 48.64], [5.96, 5.13, 46.17], [-0.28, 11.57, 46.17], [-0.28, 11.57, 43.69], [0.2, 9.2, 43.69], [-6.52, 5.8, 41.22], [-0.28, 11.57, 41.22], [-0.28, 11.57, 38.74], [-0.76, 1.73, 38.74], [-6.52, 5.8, 36.27], [-0.28, 11.57, 36.27], [-0.28, 11.57, 33.86], [-6.52, 5.8, 33.73], [-6.51, 5.78, 31.33], [-0.24, 11.57, 30.84], [3.08, 7.16, 51.02], [0.68, 6.82, 50.97], [0.68, 6.82, 48.62], [3.08, 7.16, 48.64], [-1.72, 6.48, 46.17], [0.68, 6.82, 46.17], [0.68, 6.82, 43.69], [1.16, 4.45, 43.69], [3.08, 7.16, 41.22], [0.68, 6.82, 41.22], [0.68, 6.82, 38.74], [0.2, 9.2, 38.74], [3.08, 7.16, 36.27], [0.68, 6.82, 36.27], [0.69, 6.82, 33.79], [3.06, 7.15, 33.8], [3.09, 7.15, 31.37], [0.64, 6.78, 31.48], [1.16, 4.45, 51.02], [-1.24, 4.11, 50.97], [-1.24, 4.11, 48.62], [1.16, 4.45, 48.64], [-3.64, 3.77, 46.17], [-1.24, 4.11, 46.17], [-1.24, 4.11, 43.69], [-0.76, 1.73, 43.69], [1.16, 4.45, 41.22], [-1.24, 4.11, 41.22], [-1.24, 4.11, 38.74], [-1.72, 6.48, 38.74], [1.16, 4.45, 36.27], [-1.24, 4.11, 36.27], [-1.25, 4.12, 33.8], [1.17, 4.46, 33.78], [1.17, 4.44, 31.32], [-1.23, 4.12, 31.47], [-0.76, 1.73, 51.02], [5.48, 7.5, 50.97], [5.48, 7.5, 48.62], [-0.76, 1.73, 48.64], [3.08, 7.16, 46.17], [5.48, 7.5, 46.17], [5.48, 7.5, 43.69], [5.96, 5.13, 43.69], [-0.76, 1.73, 41.22], [5.48, 7.5, 41.22], [5.48, 7.5, 38.74], [-3.64, 3.77, 38.74], [-0.76, 1.73, 36.27], [5.48, 7.5, 36.27], [5.48, 7.5, 33.81], [-0.77, 1.7, 33.78], [-0.76, 1.81, 31.38], [5.42, 7.48, 31.55], [0.2, 9.2, 51.02], [-2.2, 8.86, 50.97], [-2.2, 8.86, 48.62], [0.2, 9.2, 48.64], [-4.6, 8.52, 46.17], [-2.2, 8.86, 46.17], [-2.2, 8.86, 43.69], [-1.72, 6.48, 43.69], [0.2, 9.2, 41.22], [-2.2, 8.86, 41.22], [-2.2, 8.86, 38.74], [5.96, 5.13, 38.74], [0.2, 9.2, 36.27], [-2.2, 8.86, 36.27], [-2.18, 8.86, 33.77], [0.2, 9.23, 33.75], [0.22, 9.11, 31.17], [-2.27, 8.93, 31.52], [-1.72, 6.48, 51.02], [-4.12, 6.14, 50.97], [-4.12, 6.14, 48.62], [-1.72, 6.48, 48.64], [-6.52, 5.8, 46.17], [-4.12, 6.14, 46.17], [-4.12, 6.14, 43.69], [-3.64, 3.77, 43.69], [-1.72, 6.48, 41.22], [-4.12, 6.14, 41.22], [-4.12, 6.14, 38.74], [-4.6, 8.52, 38.74], [-1.72, 6.48, 36.27], [-4.12, 6.14, 36.27], [-4.11, 6.13, 33.83], [-1.76, 6.47, 33.76], [-1.67, 6.44, 31.34], [-4.13, 6.09, 31.01], [-3.64, 3.77, 51.02], [2.6, 9.54, 50.97], [2.6, 9.54, 48.62], [-3.65, 3.77, 48.64], [0.2, 9.2, 46.17], [2.6, 9.54, 46.17], [2.6, 9.54, 43.69], [3.08, 7.16, 43.69], [-3.64, 3.77, 41.22], [2.6, 9.54, 41.22], [2.6, 9.54, 38.74], [-6.52, 5.8, 38.74], [-3.64, 3.77, 36.27], [2.6, 9.54, 36.27], [2.59, 9.53, 33.76], [-3.64, 3.8, 33.75], [-3.63, 3.68, 31.26], [2.59, 9.57, 31.47]], "largest_force_eV_per_A": 0.021}, "notes_on_the_results": {"warnings": ["In r²SCAN's narrower gaps the two crystals' bands overlap, so charge that passes between them may make the offsets too small."]}, "run_times": ["structure search with the learned potential PET-MAD and D3 (250 atoms): 291 s on 16 vCPUs (Intel Xeon).", "r²SCAN+rVV10 potentials and edges of a bulk crystal in our DFT code, 2 runs (2 atoms): 4 s each on 16 vCPUs (AMD EPYC).", "HSE06 band edges of a bulk crystal in our DFT code (2 atoms): 8 s on 16 vCPUs (AMD EPYC).", "HSE06 band edges of a bulk crystal in our DFT code (2 atoms): 8 s on 16 vCPUs (AMD EPYC).", "r²SCAN+rVV10 relaxation of a slab in our DFT code, 3 runs (88 to 250 atoms): 119 to 1,557 s each on 16 vCPUs (Intel Xeon).", "r²SCAN+rVV10 single point of a slab in our DFT code, 3 runs (88 to 250 atoms): 60 to 413 s each on 16 vCPUs (Intel Xeon)."]}